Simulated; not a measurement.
{"formula": "CsAuTiSe3", "space_group": "C2/m", "property": "orbital make-up of the electronic states", "method": {"name": "r²SCAN+rVV10, with Löwdin's projections of the states", "program": "our DFT code", "known_error": "In our tests on 61 crystals, our DFT code and VASP agreed within 0.05 eV on a centre and 1 point on a share nine times in ten, but another choice of orbitals often changes a share by 10 to 60% of itself, and typically moves a centre by 0.1 eV, or by 0.3 for an early metal's d and 0.7 for a metal's p."}, "notes": ["Our DFT code projects the states on free atoms' orbitals, made orthogonal by Löwdin's method, and our own script averages over energy, so counts and shares are approximate.", "A shell's centre is the mean energy of the middle 80% of its filled states, over all its element's atoms, and its marks are the means around their 10% and 90% points. Its count includes its share of the bonds, so a formally empty shell has one too.", "Energies are from the valence-band top, and states are counted down to −12 eV, or −17 for Cs 5p, Ti 3d and Se 4p. A shell may have gaps between its marks, so its centre is a mean and needn't be a level. Weight in a distant band can pull a mark far out, and the centre too.", "The shares of the highest filled and the lowest empty state are means over any states that are degenerate with them. Those within 0.3 eV can differ, since a flatter band nearby can outweigh that state.", "The rest of the states lies in shells that aren't named, such as most elements' outer s, or in no orbital, as between the atoms. Most metals' empty p shells aren't projected on, so their neighbours' counts and shares take in part of that weight.", "The empty d shell of Cs isn't projected on, so the other atoms' shares take in part of that weight.", "These states are calculated without spin–orbit coupling, which would split Au 5d, Cs 5p and Se 4p."], "caution": "The crystal's structure or ground state is in some doubt; see the notes after the results.", "structure": {"cell": {"a": 14.633, "b": 7.614, "c": 7.102, "beta": 109.29}, "sites": [["Cs", "4i", 0.1548, 0, 0.7835], ["Au", "4g", 0, 0.2781, 0], ["Ti", "4i", 0.4314, 0, 0.6417], ["Se", "4i", 0.3906, 0, 0.2829], ["Se", "8j", 0.1441, 0.2412, 0.2905]], "relaxed_in": "r²SCAN+rVV10", "starting_structure": "a guess, made by putting other elements into another crystal's structure, and relaxing or resizing it with learned potentials"}, "values": {"filled_shells": {"Cs 5p": {"electrons_per_atom": 6.0, "centre_eV": -8.07, "lower_mark_eV": -8.1, "upper_mark_eV": -8.0}, "Au 5d": {"electrons_per_atom": 9.5, "centre_eV": -3.61, "lower_mark_eV": -4.8, "upper_mark_eV": -1.8}, "Ti 3d": {"electrons_per_atom": 2.7, "centre_eV": -2.11, "lower_mark_eV": null, "upper_mark_eV": -1.0}, "Se 4p": {"electrons_per_atom": 4.7, "centre_eV": -2.05, "lower_mark_eV": -4.3, "upper_mark_eV": -0.6}}, "shares_within_0.3_eV_of_the_valence_band_top_percent": {"Se 4p": 85, "Au 5d": 8, "Ti 3d": 4, "the rest": 3}, "shares_within_0.3_eV_of_the_conduction_band_bottom_percent": {"Ti 3d": 72, "Se 4p": 12, "Au 5d": 5, "the rest": 10}, "shares_of_the_highest_filled_state_percent": {"Se 4p": 84, "Au 5d": 9, "Ti 3d": 3, "the rest": 4}, "shares_of_the_lowest_empty_state_percent": {"Ti 3d": 65, "Se 4p": 15, "Au 5d": 7, "the rest": 13}}, "ground_state": {"method": "r²SCAN+rVV10", "program": "our DFT code", "energy_above_hull_meV_per_atom": 29, "magnetic_order": "none"}, "notes_on_the_results": {"notes": ["Part of Ti 3d lies far down, among the s bands, which pull its lower mark down to −6.0 eV, so that isn't given as a value.", "The highest energy at which Cs 5p holds most of the states is −7.95 eV, and the next band begins 2.50 eV above that.", "The remaining notes are on the crystal's structure and ground state.", "At its size, the gap in r²SCAN+rVV10 is typically 20 to 40% too narrow, by our tests, and can be under half the real one."]}, "run_times": {"this_property": ["Our DFT code, r²SCAN+rVV10 single point with density of states (12 atoms, 5×5×5 k-mesh, 9×9×9 k-mesh for the density of states): 43 s on 16 vCPUs (AMD EPYC)."]}}